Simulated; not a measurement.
{"series": "Adsorption of the hydrogen halides on Ru(0001), with a full layer of H in fcc hollows", "what_changes": "the halogen", "about": "These values are gathered from the members' own records, and the series may have further members that aren't given here. A pair of members is compared in the methods that have both. The methods disagree on it if two put it in opposite orders, each by more than any stated margin, and it's otherwise too close to tell if one is within that margin. Signs are counted likewise. A percentage is null where the mean size is within the margin. Agreement between methods doesn't show that they're right.", "quantities": [{"quantity": "adsorption energy, in eV", "methods_and_checks": ["Plane-wave PAW DFT, with one adsorbate in a periodic slab's cell. A learned potential proposed the poses, r²SCAN+rVV10 relaxed the best, and the other functionals took its lowest structure, which they relaxed again on metals and left as it was elsewhere, so another form may be lower in them. Each value is for the lowest structure found in which the adsorbate stays whole, counted from the clean slab and the free adsorbate, and is negative for binding. A member that reacted in every start, or in effect in its lowest structure, is missing. Reactions weren't searched for and no barrier was calculated, so a member with no remark on a lower product may be only metastable too. Members can also differ in their cell, as each one's coverage shows, and unlike surfaces in their slab's thickness and in how fully they're ended."], "members": [{"member": "HF", "note": "1.0 per nm²; no bond to the surface; its class is unchecked against measurements", "r²SCAN+rVV10": -0.17, "rev-vdW-DF2": -0.13, "vdW-DF2": -0.13}, {"member": "HCl", "note": "1.0 per nm²; no bond to the surface; its class is unchecked against measurements", "r²SCAN+rVV10": -0.18, "rev-vdW-DF2": -0.16, "vdW-DF2": -0.15}, {"member": "HBr", "note": "1.0 per nm²; no bond to the surface; its class is unchecked against measurements", "r²SCAN+rVV10": -0.21, "rev-vdW-DF2": -0.18, "vdW-DF2": -0.17}, {"member": "HI", "note": "1.0 per nm²; no bond to the surface; its class is unchecked against measurements", "r²SCAN+rVV10": -0.26, "rev-vdW-DF2": -0.22, "vdW-DF2": -0.21}], "agreement": {"margin": 0.05, "all methods": {"on_each_member's_sign": {"agree": 4, "disagree": 0}, "on_each_pair's_order": {"agree": 2, "disagree": 0, "too_close_to_tell": 4}}, "rev-vdW-DF2 against r²SCAN+rVV10": {"on_each_member's_sign": {"agree": 4, "disagree": 0}, "on_each_pair's_order": {"agree": 2, "disagree": 0, "too_close_to_tell": 4}, "mean_difference": 0.0325, "mean_absolute_difference_as_percent_of_the_mean_size": 15.9, "mean_absolute_difference_in_changes_between_members_as_percent_of_their_mean_size": null}, "vdW-DF2 against r²SCAN+rVV10": {"on_each_member's_sign": {"agree": 4, "disagree": 0}, "on_each_pair's_order": {"agree": 2, "disagree": 0, "too_close_to_tell": 4}, "mean_difference": 0.04, "mean_absolute_difference_as_percent_of_the_mean_size": 19.5, "mean_absolute_difference_in_changes_between_members_as_percent_of_their_mean_size": null}}}]}